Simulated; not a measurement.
{"formula": "SrGaBi", "space_group": "Pnma", "property": "plasma frequency and Fermi velocity", "method": {"name": "r²SCAN+rVV10", "program": "The DFT code and BoltzTraP2 26.3.1", "known_error": "In our tests on 28 metals, its plasma frequencies missed the measured ones by 13% in the median and were mostly too high, most of all in the magnets Fe and FeSn, at 1.7 and 2.6 times the measured."}, "notes": ["BoltzTraP2 interpolated the bands from 1680 irreducible k-points. The sums over the Fermi surface are at 300 K, without spin–orbit coupling. The plasma frequency is Drude's, unscreened. All electrons are taken to have one mean free path λ, which isn't calculated. Correlations that make electrons heavier are left out."], "caution": "Some of these results are doubtful; see the notes after them.", "values": {"plasma_frequency_eV": 1.1, "rms_fermi_velocity_1e5_m_per_s": 4.37, "resistivity_times_mean_free_path_1e-16_ohm_m2": 198, "lowest_plasma_frequency_eV": 0.65, "highest_plasma_frequency_eV": 1.58, "resistivity_times_mean_free_path_along_best_axis_1e-16_ohm_m2": 104, "resistivity_times_mean_free_path_along_worst_axis_1e-16_ohm_m2": 473}, "structure": {"cell": {"a": 8.435, "b": 4.854, "c": 9.289}, "sites": [["Sr", "4c", 0.1078, 0.25, 0.1784], ["Ga", "4c", 0.4972, 0.25, 0.9408], ["Bi", "4c", 0.1719, 0.25, 0.8246]], "relaxed_in": "r²SCAN+rVV10", "starting_structure": "a guess, made by putting other elements into a known structure and scaling its cell"}, "ground_state": {"method": "r²SCAN+rVV10", "program": "dft", "energy_above_hull_meV_per_atom": 71, "magnetic_order": "none"}, "notes_on_the_results": {"notes": ["The plasma frequency is 1.58 eV along b, 0.84 along c and 0.65 along a, with a root mean square of 1.10. On their own k-mesh, these sums have 0.077 states per eV and atom at the Fermi level.", "The resistivity times λ is 104 × 10⁻¹⁶ Ω m² along b, 289 along c and 473 along a, with a harmonic mean of 198.", "In this method it has few carriers, whose number rests on a slight overlap of the bands, so these figures are only rough."]}, "run_times": {"this_property": ["r²SCAN+rVV10 single point with band energies, 9 runs (12 atoms, 128 k-points): from 12 s (bands at 52 k-points) to 66 s (bands at 1,680 k-points) on 16 vCPUs (AMD EPYC), summing to 4.1 min.", "BoltzTraP2, band interpolation and Boltzmann transport, 5 runs (12 atoms): from 2 s (7 bands, 252 irreducible k-points) to 15 s (8 bands, 1,680 irreducible k-points) on 4 vCPUs (AMD EPYC), summing to 27 s.", "Together these used 68 vCPU-minutes."]}}